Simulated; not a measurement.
{"material": "Cmcm BaZnOS(010) on R-3c AlF₃(11-20)", "family": "junctions of semiconductors and insulators", "design": {"substrate": "AlF3", "film": "BaZnOS", "fit": 1}, "method": "One abrupt interface between two stoichiometric slabs in vacuum, at 0 K, with the film strained to the substrate. Indices are on the axes of each space group's standard setting. Each crystal was relaxed beforehand in r²SCAN+rVV10 in VASP. The learned potential PET-MAD ranked its faces and endings, and with D3 chose the arrangement, and but for magnetic metals and some other magnets set the film's thinning and inner displacements and each slab's far face, which DFT holds as they are. r²SCAN+rVV10 in our DFT code (PAW, 480 eV, dipole correction) relaxed up to 6 Å on each side of the interface, and the same atoms of each slab alone, for up to three pairs of endings. The values are those of the pair with the highest work of separation less the cost of its two cuts, which is the potential's less what the bare slabs gain in DFT. Band edges are those of the unstrained bulk crystals in HSE06, plus any spin–orbit shift from r²SCAN in VASP, lined up by the atoms' potentials in each slab's middle, and followed to the interface along any field there.", "check_against_measurements": {"summary": "The valence offsets were compared with published measurements on 103 pairs, whatever face was measured, and the conduction offsets on 40, many of them derived from measured gaps. They were 0.91 and 0.93 eV off (root mean square). Half of the valence offsets were within 0.38 eV, but 19 missed by over 1 eV, and the worst by 3.9 eV. Sorted afterwards, those with a face that is said to be made neutral by a partly filled plane, or with a warning of a field, did no better than predicting no change, and those with a gap of over 6 eV were about 1.2 eV off. The work and the dipole are unchecked. About a fifth of the library was added after this comparison: most of its magnets, ordered alloys and semimetals, every crystal of over 24 atoms, and those with Pr, Nd or a noble gas.", "properties": {"valence offset": {"bar": "missed, with a mean error in a change of 0.92 eV, against a bar of 0.35 and 1.76 for predicting no change", "least_change_taken_as_resolved": "0.95 eV"}, "conduction offset": {"bar": "missed, with a mean error in a change of 0.70 eV, against a bar of 0.35 and 1.42 for predicting no change", "least_change_taken_as_resolved": "0.95 eV"}}}, "known_limit": "Our DFT code often warns that a k-mesh, which is shifted off Γ, lacks the crystal's symmetry. For 107 bulk crystals with that warning, the HSE06 gaps were within 0.1 eV of VASP's. Its effect on the slabs is untested.", "warnings": ["Nothing tests how far the two crystals would react in time, or whether this interface could be grown. Other faces, endings or oxygen contents can give very different values."], "caution": "Some of these results are doubtful; see the notes after them.", "substrate": {"formula": "AlF3", "space_group": "R-3c", "lattice_lengths_A": [4.795, 4.795, 12.48], "face": "(11-20)", "cells_in_the_ending": 1, "outer_planes_before_relaxing": "F₂, F at 0.5 Å, Al₂ at 1.0 Å, F at 1.4 Å", "on_the_relaxed_bare_face": "each element's outermost atom lies at a depth of 0.0 Å for F and 1.4 Å for Al", "hse06_gap_eV": 10.75, "r2scan_rvv10_gap_without_spin_orbit_coupling_eV": 9.22, "spin_orbit_coupling_included": false, "bare_ionisation_energy_eV": 13.95, "bare_electron_affinity_eV": 3.21}, "film": {"formula": "BaZnOS", "space_group": "Cmcm", "lattice_lengths_A": [3.932, 12.838, 6.094], "face": "(010)", "cells_in_the_ending": 1, "outer_planes_before_relaxing": "S, BaZn at 1.2 Å, O₂ at 2.5 Å", "on_the_relaxed_bare_face": "each element's outermost atom lies at a depth of 0.0 Å for S, 1.2 Å for Zn, 1.2 Å for Ba and 2.5 Å for O", "note": "The lattice lengths are the unstrained crystal's, and the bare levels the strained film's.", "hse06_gap_eV": 3.38, "r2scan_rvv10_gap_without_spin_orbit_coupling_eV": 2.62, "spin_orbit_coupling_included": true, "bare_ionisation_energy_eV": 6.42, "bare_electron_affinity_eV": 3.04}, "fit": "3 cells of BaZnOS(010) on 2 of AlF₃(11-20), with [10-1] along [2-201], in 69.1 Å² and 200 atoms; the film is strained by +1.0% and −4.8% in the plane and +1.3% along its normal", "values": {"valence_offset_eV": 6.31, "conduction_offset_eV": -1.06, "work_of_separation_J_per_m2": 0.69, "shortest_distance_across_A": 2.48, "interface_dipole_eV": -1.23, "alignment": "straddling (type I), with the lower conduction edge in BaZnOS and the higher valence edge in BaZnOS"}, "standard_errors": {}, "definitions": {"valence_offset_eV": "The film's valence edge less the substrate's.", "conduction_offset_eV": "The film's conduction edge less the substrate's.", "work_of_separation_J_per_m2": "The energy to part the interface into two relaxed slabs, with the film still strained.", "shortest_distance_across_A": "The shortest distance between an atom of the substrate and one of the film.", "interface_dipole_eV": "How far joining raises the film's levels against the substrate's, from where a common vacuum level puts them."}, "search": ["the learned potential PET-MAD, with D3's dispersion, relaxed 32 placings, and has a work of separation of 0.74 J/m² for this one", "AlF₃ ends, before relaxing and in one cell of its face, in F₂, F at 0.5 Å, Al₂ at 1.0 Å, F at 1.4 Å", "BaZnOS ends, before relaxing and in one cell of its face, in S, BaZn at 1.2 Å, O₂ at 2.5 Å"], "other_endings": [], "bonding": "shortest distance across 2.48 Å (S–Al, the film's atom first); contacts within 1.17 times their covalent radii and 0.7 Å of both atoms' shortest: S–Al 2.9 per nm² at 2.48 Å, Ba–F 7.2 per nm² at 2.76–3.05 Å", "structure": {"cell_A": [[0.395, 6.914, 0.0], [-9.994, 0.0, 0.0], [0.0, 0.0, 51.84]], "symbols": "F F F Al Al F F F F F F Al Al F F F F F F Al Al F F F F F F Al Al F F F F F F Al Al F F F F F F Al Al F F F F F F Al Al F F F F F F Al Al F F F F F F Al Al F F F F F F Al Al F F F F F F Al Al F F F F F F Al Al F F F F F F Al Al F F F F F F Al Al F F F F F F Al Al F F F F F F Al Al F F F S Ba Zn O O Zn Ba S S Ba Zn O O Zn Ba S S Ba Zn O O Zn Ba S S Ba Zn O O Zn Ba S S Ba Zn O O Zn Ba S S Ba Zn O O Zn Ba S S Ba Zn O O Zn Ba S S Ba Zn O O Zn Ba S S Ba Zn O O Zn Ba S", "substrate_atoms": 128, "positions_from_the_learned_potential_A": [[-1.77, 2.94, 6.64], [-3.38, 0.5, 6.82], [-2.17, 5.19, 7.68], [-2.55, 0.02, 8.16], [-2.27, 3.44, 8.12], [-2.35, 1.73, 8.77], [-3.82, 3.76, 8.94], [-0.57, 6.61, 8.94], [-3.14, 6.53, 9.56], [-1.23, 3.81, 9.5], [-9.88, 1.72, 10.0], [-9.77, 3.45, 10.46], [-0.02, 0.0, 10.47], [0.29, 5.18, 10.94], [-1.51, 0.34, 11.41], [-3.29, 3.12, 11.41], [-0.81, 3.11, 11.91], [-4.01, 0.34, 11.93], [-2.2, 5.19, 12.39], [-2.5, 0.0, 12.88], [-2.3, 3.46, 12.88], [-2.4, 1.73, 13.36], [-3.78, 3.81, 13.83], [-0.62, 6.56, 13.83], [-3.12, 6.56, 14.32], [-1.28, 3.81, 14.32], [0.1, 1.73, 14.79], [0.2, 3.46, 15.27], [-0.0, 0.0, 15.27], [0.3, 5.19, 15.76], [-1.48, 0.35, 16.23], [-3.32, 3.11, 16.23], [-0.82, 3.11, 16.71], [-3.98, 0.35, 16.71], [-2.2, 5.19, 17.19], [-2.5, 0.0, 17.67], [-2.3, 3.46, 17.67], [-2.4, 1.73, 18.15], [-3.78, 3.81, 18.63], [-0.62, 6.56, 18.63], [-3.12, 6.56, 19.11], [-1.28, 3.81, 19.11], [0.1, 1.73, 19.58], [0.2, 3.46, 20.07], [-0.0, 0.0, 20.07], [0.3, 5.19, 20.58], [-1.48, 0.37, 21.02], [-3.28, 3.12, 21.03], [-0.75, 3.08, 21.54], [-3.97, 0.31, 21.57], [-2.1, 5.2, 22.03], [-2.42, 0.02, 22.48], [-2.2, 3.46, 22.45], [-2.36, 1.75, 22.96], [-3.7, 3.84, 23.35], [-0.58, 6.63, 23.51], [-3.0, 6.62, 24.0], [-1.28, 3.77, 23.99], [-9.89, 1.73, 24.62], [-4.8, 3.44, 24.6], [-4.99, 0.01, 24.6], [-4.7, 5.18, 25.03], [-1.4, 0.15, 26.11], [-4.43, 2.86, 26.13], [-6.76, 2.94, 6.64], [-8.38, 0.5, 6.82], [-7.17, 5.19, 7.68], [-7.54, 0.02, 8.16], [-7.26, 3.44, 8.12], [-7.35, 1.73, 8.77], [-8.81, 3.76, 8.94], [-5.57, 6.61, 8.94], [-8.14, 6.53, 9.56], [-6.23, 3.81, 9.5], [-4.88, 1.72, 10.0], [-4.78, 3.45, 10.46], [-5.02, 0.0, 10.47], [-4.71, 5.18, 10.94], [-6.51, 0.34, 11.41], [-8.29, 3.12, 11.41], [-5.8, 3.11, 11.91], [-9.0, 0.34, 11.93], [-7.2, 5.19, 12.39], [-7.5, 0.0, 12.88], [-7.3, 3.46, 12.88], [-7.4, 1.73, 13.36], [-8.78, 3.81, 13.83], [-5.62, 6.56, 13.83], [-8.12, 6.56, 14.32], [-6.28, 3.81, 14.32], [-4.9, 1.73, 14.79], [-4.8, 3.46, 15.27], [-5.0, 0.0, 15.27], [-4.7, 5.19, 15.76], [-6.48, 0.35, 16.23], [-8.31, 3.11, 16.23], [-5.82, 3.11, 16.71], [-8.98, 0.35, 16.71], [-7.2, 5.19, 17.19], [-7.5, 0.0, 17.67], [-7.3, 3.46, 17.67], [-7.4, 1.73, 18.15], [-8.78, 3.81, 18.63], [-5.62, 6.56, 18.63], [-8.12, 6.56, 19.11], [-6.28, 3.81, 19.11], [-4.9, 1.73, 19.58], [-4.8, 3.46, 20.07], [-5.0, 0.0, 20.07], [-4.7, 5.19, 20.58], [-6.51, 0.34, 21.03], [-8.32, 3.09, 21.03], [-5.82, 3.15, 21.57], [-9.05, 0.38, 21.54], [-7.3, 5.17, 22.03], [-7.59, 0.0, 22.45], [-7.37, 3.44, 22.48], [-7.44, 1.71, 22.97], [-8.82, 3.75, 23.51], [-5.71, 6.54, 23.35], [-8.12, 6.6, 24.0], [-6.4, 3.75, 24.0], [-4.89, 1.73, 23.98], [-9.8, 3.45, 25.05], [0.0, 0.0, 25.05], [-9.7, 5.19, 25.43], [-5.36, 0.59, 26.13], [-8.4, 3.31, 26.11], [0.29, 5.19, 45.2], [-8.29, 0.57, 43.97], [-8.1, 4.04, 44.0], [-7.19, 5.2, 42.67], [-9.02, 2.86, 42.68], [0.1, 1.73, 41.34], [0.3, 5.19, 41.32], [-8.3, 0.58, 40.14], [-8.1, 4.03, 38.7], [-6.3, 6.34, 37.54], [-9.7, 5.19, 37.48], [-8.79, 6.34, 36.17], [-0.6, 4.04, 36.17], [-8.3, 0.58, 34.86], [-1.3, 6.34, 34.8], [-6.3, 6.34, 33.64], [0.3, 5.19, 32.23], [-8.3, 0.62, 31.1], [-8.09, 4.01, 31.01], [-7.33, 5.26, 29.74], [-8.94, 2.85, 29.65], [-9.89, 1.73, 28.34], [0.3, 5.19, 28.44], [-8.45, 0.44, 27.02], [-3.3, 0.58, 45.2], [-1.5, 2.88, 43.97], [-1.31, 6.34, 44.0], [-0.79, 0.59, 42.67], [-2.22, 5.17, 42.68], [-3.1, 4.03, 41.34], [-3.3, 0.58, 41.32], [-1.5, 2.88, 40.14], [-1.3, 6.34, 38.7], [-9.89, 1.73, 37.54], [-3.3, 0.58, 37.48], [-2.39, 1.73, 36.17], [-3.8, 6.34, 36.17], [-1.5, 2.88, 34.86], [-4.9, 1.73, 34.8], [0.1, 1.73, 33.64], [-3.36, 0.54, 32.23], [-1.49, 2.85, 31.1], [-1.32, 6.37, 31.01], [-0.86, 0.62, 29.65], [-2.08, 5.12, 29.74], [-2.95, 3.97, 28.42], [-3.21, 0.63, 28.11], [-1.34, 3.02, 27.02], [-6.5, 2.88, 45.2], [-4.7, 5.18, 43.97], [-4.9, 1.73, 44.0], [-3.99, 2.89, 42.67], [-5.82, 0.56, 42.68], [-6.3, 6.34, 41.34], [-6.5, 2.88, 41.32], [-4.7, 5.19, 40.14], [-4.9, 1.73, 38.7], [-3.1, 4.04, 37.54], [-6.5, 2.88, 37.48], [-5.59, 4.03, 36.17], [-7.4, 1.73, 36.17], [-4.7, 5.19, 34.86], [-8.1, 4.04, 34.8], [-3.1, 4.04, 33.64], [-6.44, 2.93, 32.23], [-4.7, 5.19, 30.93], [-4.9, 1.73, 30.92], [-3.75, 2.68, 29.65], [-6.04, 0.79, 29.65], [-6.46, 6.4, 28.42], [-6.59, 2.83, 28.11], [-4.7, 5.19, 27.78]], "relaxed_positions_A": [[-1.77, 2.94, 6.64], [-3.38, 0.5, 6.82], [-2.17, 5.19, 7.68], [-2.55, 0.02, 8.16], [-2.27, 3.44, 8.12], [-2.35, 1.73, 8.77], [-3.82, 3.76, 8.94], [-0.57, 6.61, 8.94], [-3.14, 6.53, 9.56], [-1.23, 3.81, 9.5], [-9.88, 1.72, 10.0], [-9.77, 3.45, 10.46], [-0.02, 0.0, 10.47], [0.29, 5.18, 10.94], [-1.51, 0.34, 11.41], [-3.29, 3.12, 11.41], [-0.81, 3.11, 11.91], [-4.01, 0.34, 11.93], [-2.2, 5.19, 12.39], [-2.5, 0.0, 12.88], [-2.3, 3.46, 12.88], [-2.4, 1.73, 13.36], [-3.78, 3.81, 13.83], [-0.62, 6.56, 13.83], [-3.12, 6.56, 14.32], [-1.28, 3.81, 14.32], [0.1, 1.73, 14.79], [0.2, 3.46, 15.27], [0.0, 0.0, 15.27], [0.3, 5.19, 15.76], [-1.48, 0.35, 16.23], [-3.32, 3.11, 16.23], [-0.82, 3.11, 16.71], [-3.98, 0.35, 16.71], [-2.2, 5.19, 17.19], [-2.5, 0.0, 17.67], [-2.3, 3.46, 17.67], [-2.4, 1.73, 18.15], [-3.78, 3.81, 18.63], [-0.62, 6.56, 18.63], [-3.12, 6.56, 19.11], [-1.28, 3.81, 19.11], [0.1, 1.73, 19.58], [0.2, 3.46, 20.07], [0.0, 0.0, 20.07], [0.29, 5.19, 20.56], [-1.48, 0.35, 21.01], [-3.28, 3.13, 21.01], [-0.77, 3.09, 21.52], [-3.96, 0.31, 21.54], [-2.11, 5.2, 22.01], [-2.42, 0.02, 22.49], [-2.2, 3.46, 22.46], [-2.36, 1.74, 22.93], [-3.7, 3.82, 23.35], [-0.59, 6.64, 23.5], [-3.01, 6.63, 23.97], [-1.26, 3.76, 23.96], [-9.9, 1.73, 24.6], [-4.8, 3.44, 24.62], [-4.99, 0.01, 24.62], [-4.7, 5.19, 25.02], [-1.42, 0.14, 26.08], [-4.46, 2.86, 26.14], [-6.76, 2.94, 6.64], [-8.38, 0.5, 6.82], [-7.17, 5.19, 7.68], [-7.54, 0.02, 8.16], [-7.26, 3.44, 8.12], [-7.35, 1.73, 8.77], [-8.81, 3.76, 8.94], [-5.57, 6.61, 8.94], [-8.14, 6.53, 9.56], [-6.23, 3.81, 9.5], [-4.88, 1.72, 10.0], [-4.78, 3.45, 10.46], [-5.02, 0.0, 10.47], [-4.71, 5.18, 10.94], [-6.51, 0.34, 11.41], [-8.29, 3.12, 11.41], [-5.8, 3.11, 11.91], [-9.0, 0.34, 11.93], [-7.2, 5.19, 12.39], [-7.5, 0.0, 12.88], [-7.3, 3.46, 12.88], [-7.4, 1.73, 13.36], [-8.78, 3.81, 13.83], [-5.62, 6.56, 13.83], [-8.12, 6.56, 14.32], [-6.28, 3.81, 14.32], [-4.9, 1.73, 14.79], [-4.8, 3.46, 15.27], [-5.0, 0.0, 15.27], [-4.7, 5.19, 15.76], [-6.48, 0.35, 16.23], [-8.31, 3.11, 16.23], [-5.82, 3.11, 16.71], [-8.98, 0.35, 16.71], [-7.2, 5.19, 17.19], [-7.5, 0.0, 17.67], [-7.3, 3.46, 17.67], [-7.4, 1.73, 18.15], [-8.78, 3.81, 18.63], [-5.62, 6.56, 18.63], [-8.12, 6.56, 19.11], [-6.28, 3.81, 19.11], [-4.9, 1.73, 19.58], [-4.8, 3.46, 20.07], [-5.0, 0.0, 20.07], [-4.7, 5.19, 20.55], [-6.51, 0.33, 21.02], [-8.32, 3.1, 21.01], [-5.84, 3.15, 21.54], [-9.03, 0.37, 21.52], [-7.29, 5.17, 22.02], [-7.6, -0.0, 22.46], [-7.38, 3.44, 22.49], [-7.43, 1.71, 22.93], [-8.82, 3.73, 23.5], [-5.7, 6.56, 23.35], [-8.14, 6.61, 23.97], [-6.39, 3.74, 23.97], [-4.9, 1.73, 23.99], [-9.8, 3.45, 25.07], [0.01, 0.01, 25.07], [-9.7, 5.19, 25.4], [-5.33, 0.59, 26.14], [-8.37, 3.32, 26.08], [0.3, 5.19, 45.2], [-8.29, 0.57, 43.98], [-8.1, 4.03, 44.01], [-7.19, 5.2, 42.67], [-9.01, 2.86, 42.69], [0.1, 1.73, 41.35], [0.3, 5.19, 41.33], [-8.29, 0.58, 40.15], [-8.1, 4.03, 38.71], [-6.3, 6.34, 37.55], [-9.7, 5.19, 37.49], [-8.79, 6.34, 36.18], [-0.6, 4.04, 36.18], [-8.29, 0.58, 34.87], [-1.3, 6.34, 34.81], [-6.3, 6.34, 33.65], [0.3, 5.19, 32.22], [-8.3, 0.61, 31.12], [-8.09, 4.01, 31.0], [-7.34, 5.26, 29.72], [-8.93, 2.84, 29.64], [-9.89, 1.73, 28.34], [0.3, 5.19, 28.45], [-8.47, 0.44, 26.98], [-3.3, 0.58, 45.2], [-1.5, 2.88, 43.98], [-1.3, 6.34, 44.01], [-0.79, 0.59, 42.67], [-2.22, 5.17, 42.69], [-3.1, 4.03, 41.35], [-3.3, 0.58, 41.33], [-1.5, 2.88, 40.15], [-1.3, 6.34, 38.71], [-9.89, 1.73, 37.55], [-3.3, 0.58, 37.49], [-2.39, 1.73, 36.18], [-3.8, 6.34, 36.18], [-1.5, 2.88, 34.87], [-4.9, 1.73, 34.81], [0.1, 1.73, 33.65], [-3.36, 0.53, 32.2], [-1.5, 2.84, 31.12], [-1.31, 6.36, 31.0], [-0.87, 0.62, 29.64], [-2.06, 5.12, 29.72], [-2.94, 3.97, 28.41], [-3.2, 0.62, 28.13], [-1.33, 3.02, 26.98], [-6.5, 2.88, 45.2], [-4.7, 5.18, 43.98], [-4.9, 1.73, 44.01], [-3.99, 2.89, 42.67], [-5.81, 0.56, 42.69], [-6.3, 6.34, 41.35], [-6.5, 2.88, 41.33], [-4.7, 5.19, 40.15], [-4.9, 1.73, 38.71], [-3.1, 4.03, 37.55], [-6.5, 2.88, 37.49], [-5.59, 4.03, 36.18], [-7.4, 1.73, 36.18], [-4.7, 5.19, 34.87], [-8.1, 4.04, 34.81], [-3.1, 4.03, 33.65], [-6.44, 2.93, 32.2], [-4.7, 5.19, 30.95], [-4.9, 1.73, 30.9], [-3.75, 2.67, 29.63], [-6.04, 0.79, 29.63], [-6.45, 6.4, 28.41], [-6.59, 2.84, 28.13], [-4.7, 5.19, 27.78]], "largest_force_eV_per_A": 0.087}, "notes_on_the_results": {"warnings": ["The joined cell has rearranged, moving an atom of F in AlF₃ by 1.2 Å, and another search could end elsewhere."]}, "run_times": ["structure search with the learned potential PET-MAD and D3 (200 atoms): 944 s on 16 vCPUs (AMD EPYC).", "r²SCAN+rVV10 potentials and edges of a bulk crystal in our DFT code, 2 runs (8 atoms): 7 to 9 s each on 16 vCPUs (AMD EPYC, Intel Xeon).", "HSE06 band edges of a bulk crystal in our DFT code, 2 runs (8 atoms): 10 s each on 16 vCPUs (AMD EPYC, Intel Xeon).", "r²SCAN+rVV10 relaxation of a slab in our DFT code, 3 runs (72 to 200 atoms): 39 to 532 s each on 16 vCPUs (AMD EPYC, Intel Xeon).", "r²SCAN+rVV10 single point of a slab in our DFT code, 3 runs (72 to 200 atoms): 71 to 138 s each on 16 vCPUs (AMD EPYC, Intel Xeon)."]}